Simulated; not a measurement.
{"formula": "Al2AsSe4", "space_group": "P4/nnc", "property": "band gap", "method": {"name": "HSE06, without phonons or spin–orbit coupling, but for the values that name the coupling", "program": "dft", "known_error": "In our tests on 150 semiconductors to which it gave 1 to 4 eV, HSE06 missed the measured gap by 0.3 eV on average, and was up to about 1 eV too narrow in ionic ones."}, "notes": ["HSE06's band edges were sought on its k-mesh, at points where the ground state's bands lie at or near their edges, and where its own levels pointed to a narrower gap. So a place that symmetry doesn't fix is usually taken from those bands, and is only rough.", "In our tests on 16 gaps under 4 eV, HSE06 with the coupling was 0.2 eV narrower than measured on average, and it can be 1 eV narrower in an ionic crystal.", "Coordinates of k are in the reciprocal axes of the conventional cell."], "values": {"band_gap_eV": 2.41, "gap_type": "indirect", "valence_top_at": "M", "conduction_bottom_at": "near k = (0.17, 0.17, 0)", "least_direct_gap_eV": 2.45, "least_direct_gap_at": "near k = (0.17, 0.17, 0)", "band_gap_with_spin_orbit_eV": 2.34}, "structure": {"origin_choice": 2, "cell": {"a": 7.473, "c": 12.49}, "sites": [["Al", "4c", 0.25, 0.75, 0.75], ["Al", "4d", 0.25, 0.75, 0], ["As", "4e", 0.25, 0.25, 0.1425], ["Se", "16k", 0.0749, 0.5792, 0.6262]], "relaxed_in": "r²SCAN+rVV10", "starting_structure": "a guess, made by putting other elements into another crystal's structure, and relaxing or resizing it with learned potentials"}, "ground_state": {"method": "r²SCAN+rVV10", "program": "dft", "energy_above_hull_meV_per_atom": 40, "band_gap_eV": 2.0, "magnetic_order": "none"}, "notes_on_the_results": {"notes": ["The gap with spin–orbit coupling is HSE06's, less the 0.07 eV that the coupling takes from the gap in r²SCAN on this structure."]}, "run_times": {"this_property": ["HSE06 single point with band energies (28 atoms, 18 k-points, bands at 7 k-points): 53 s on 32 vCPUs (AMD EPYC).", "r²SCAN single point (28 atoms, 18 k-points): 18 s on 4 vCPUs (AMD EPYC).", "r²SCAN single point (28 atoms, 75 k-points): 13 s on 16 vCPUs (AMD EPYC).", "r²SCAN single point with band energies, 2 runs (28 atoms, 18 k-points): 13 s (bands at 18 k-points) and 18 s (bands at 24 k-points) on 16 vCPUs (AMD EPYC).", "r²SCAN+SOC single point with band energies (28 atoms, 18 k-points, with a search for the band edges over many further k-points): 43 s on 16 vCPUs (AMD EPYC).", "Together these used 53 vCPU-minutes.", "Of these, the runs added for a study of the band edges with spin–orbit coupling (methods run: r²SCAN, r²SCAN+SOC) used 24 vCPU-minutes.", "A calculation may also rest on runs that weren't added for it."]}}